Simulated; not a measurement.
{"film": "amorphous In–Ga–Zn oxide (In:Ga:Zn = 4:2:3)", "defect": "one H in an oxygen vacancy", "series": "Single H atoms in oxygen vacancies in amorphous In–Ga–Zn oxide (In:Ga:Zn = 4:2:3), from site to site", "method": "Plane-wave PAW DFT in our DFT code, at the one k-point (¼, ¼, ¼) and at the film's own fixed lattice. r²SCAN found the structures, with the middle of a smooth cutoff at 330 eV in the searches and then at 540 eV. HSE06, DD-PBE0 and HISS are single points at those structures, at 510 eV. DD-PBE0 has 1/ε∞ = 0.267 of exact exchange, by the film's calculated ε∞, and HISS is a double range-separated hybrid. An even number of electrons was relaxed without spin, and then tested for a lower magnetic state in r²SCAN, but in the hybrids only at saddles with a narrow gap. \"HSE06, relaxed\" is no single point, but has each structure converged again in HSE06. At each charge DFT relaxed starting structures about the site, and for a full shell that stayed there a learned potential proposed more. The lowest form at the site was taken, which needn't be the lowest in the cell. Where hops were searched, it then settled, step by step, into any lower minimum that it reaches with its electrons kept, either over less than 0.2 eV or, if that minimum is no hop away, by a way no higher than its lowest hop. Values are for the settled form unless they say otherwise. Only forms with the H on metal were searched, and a hydroxyl beside trapped electrons may lie lower. Further electrons count as the defect's if a metal within 4.2 Å of the H has a good share of them, so their trap may be a new bond beside it. Some starts at −1 moved metals or an O by 1 to 3 Å to make room for one, and how fast such a form arises is unknown. The learned potential followed up only the first round of those starts, and only where that gave a new or lower form. A hop moves an O or H by over 1.5 Å to another site, or changes what an H is bonded to. It keeps any trapped electrons at every minimum and saddle on its way, and in r²SCAN has a barrier back of at least 0.15 eV. Its barrier is r²SCAN's highest saddle over the start, with no zero-point energy or correction for images. Where it has several, those within 0.1 eV of that one were tested too, and some lower ones, as where its prefactor is large. Its rate adds the waiting time over any of them that lengthens the wait by a quarter or more in some method. An untested one may still be the slowest. A rate is along that one way, and counts no time in any minimum but the start. A hop's end may fall further. A single hop may be undone, so these aren't the activation energies of diffusion. Climbing-image nudged elastic bands (NEBs) ran towards the likeliest neighbouring minima. A saddle was sought at each hump, and any that converged was relaxed down both sides, until saddles, or NEBs with no hump, joined the two ends, or a few rounds had run. The lowest hops found are given, with each sort of end in turn. Rates are from harmonic transition-state theory with quantum modes and no thermal expansion, times Skodje and Truhlar's tunnelling factor for a parabolic barrier. A prefactor is one saddle's rate divided by exp(−barrier/kT), so it includes the zero-point energy, which the barrier leaves out. Every method's rate has r²SCAN's prefactor, in which any other mode within 15 cm⁻¹ of zero counts as 15. The modes are the whole cell's, at the lower cutoff. Structures and charges are r²SCAN's. In, Ga and Zn count as bonded to O within 2.65, 2.35 and 2.5 Å, and to H within 2.45, 2.2 and 2.25. A bond to O is broken or made if it passes that by 0.15 Å on both sides. Coordinates are in Å from the O, the vacant site, the H or the middle of two H.", "film's_making": "The film is modelled by 6 cubic, periodic and stoichiometric cells of 168 atoms, with no surface and no hydrogen of their own. A learned potential cooled each from a melt, at 10 K/ps from 1,900 to 700 K, at no pressure. 2 more of this film's cells were dropped for beginning to crystallise. r²SCAN relaxed the cells to zero pressure, though a cube keeps a shear stress of about 1 GPa, and aged them: it put a vacancy (neutral, and +2) or a proton at each O, or a hydride beside each metal atom, relaxed, undid that and relaxed again, and kept any form that was over 0.04 eV lower with no O–O or metal–metal bond. A wider search can still find lower ones. A sputtered or ALD film isn't made so, and its structure may differ.", "known_errors": "At 34 sites r²SCAN's search was repeated with twice the effort and another seed. Of their 50 lowest barriers, 37 stayed within 0.05 eV. The rest moved by a median of 24%, and three several-fold, mostly as the defect began in another form. At the full cutoff and with opposite finite differences, 12 hops' r²SCAN prefactors moved by 0.08 of a decade (root mean square; 20%), but the harmonic approximation itself wasn't tested. Converged again in cells eight times as large, in r²SCAN at the lower cutoff, 61 barriers moved by 0.10 eV (root mean square; 12% of their mean), and most where the defect rearranges the film widely. Nine more had saddles whose filled level lay over r²SCAN's conduction edge or within 0.3 eV of it, and at least four of those ionised. Even with their electrons kept at the defect, the nine fell by 25% on average (17% in HSE06 at those structures), and two by over 75%. At the same structures, 31 r²SCAN barriers differed in VASP by 0.05 eV (root mean square; 6%). Against the RPA at the same structures, 36 barriers of defects with H were on average 12% lower in r²SCAN, and 7 to 8% in HSE06 and DD-PBE0, while HISS's scattered by 12%. For 24 of bare vacancies, the root mean square difference was 5% in HSE06 and DD-PBE0, 10% in r²SCAN and 14% in HISS.", "lab_check": "We found no measured barrier or rate that is known to be this defect's, so these values are unchecked. Models of films' anneals and transistors' drift that were built on like calculations have missed their tests against measurements.", "cell": {"atoms": "In32 Ga16 Zn24 O96", "side_Å": 12.91, "film's_density_g/cm³": 6.04}, "site": "cell 5, site 72 (In3), an O that was chosen at random, apart from its cell's others", "charges": [{"charge": "+1", "start": {"vacant_O_site_in_the_perfect_film": {"its_metals_(and_how_many_O_each_has)": "In at 2.07 Å (5 O), In at 2.10 Å (6 O), In at 2.17 Å (6 O)", "Bader_charge_e": -1.3, "electron's_potential_energy_over_the_mean_at_O_eV": 0.39}, "hydrogen_is": "H on metal", "hydrogen": [{"nearest_O_Å": 2.429, "its_metals": "In at 1.83 Å (5 O), In at 2.16 Å (5 O)", "Bader_charge_e": -0.45}]}, "search": "36 relaxations at neighbouring places, 22 NEBs and 31 saddles", "ionising": "It can give electrons to the conduction band, as it becomes a hydroxyl. In r²SCAN the lowest such way found has its top 1.20 eV over the start. That is only an upper bound, and has no rate, since the band lies well over its true edge at this k-point. That way is lower than any hop that was found at this charge, so in r²SCAN it would probably ionise first.", "hops": [{"hop": "from H on metal to a hydroxyl", "saddles_on_the_way": 2, "H_moves_Å": [2.87], "film's_change": {"furthest_move": "In by 1.63 Å", "move_over_0.5_Å": "2 In and 1 Zn", "bonds_broken": "5 In–O, 1 Ga–O and 2 Zn–O", "bonds_made": "2 In–O and 1 Zn–O"}, "saddle": {"its_unstable_mode_moves_most": "H", "hydrogen": [{"nearest_O_Å": 1.494, "its_metals": "In at 2.04 Å (3 O), In at 2.23 Å (5 O)", "Bader_charge_e": -0.08}], "atoms_within_3.5_Å_of_the_moving_H_xyz": "H 0.00 0.00 0.00; O -0.67 -0.40 -1.28; In -0.39 -0.42 1.96; In 2.06 0.75 0.41; Zn -0.64 -2.24 -0.51; O -1.90 -1.36 0.83; Zn -2.55 0.00 -0.49; Ga 0.40 0.21 -2.62; O 1.88 0.95 -1.80; O 1.17 2.70 0.13; O -2.25 1.90 -0.42; In -0.84 3.13 0.51; O 3.00 -1.06 0.90; O 0.89 -2.99 -1.49", "imaginary_wavenumber_cm⁻¹": 1174}, "end": {"hydrogen_is": "a hydroxyl", "hydrogen": [{"nearest_O_Å": 0.985, "next_O_Å": 1.86, "between_those_O_Å": 2.85, "nearest_O's_metals": "Ga at 1.85 Å (4 O), Zn at 2.06 Å (4 O)", "Bader_charge_e": 0.61}], "trapped_electrons": {"of_the_highest_filled_level": "In with 3 O has 25% (and gains 0.83 e), In with 5 O has 10% (and gains 0.27 e)", "closest_of_those_metals": "In–In at 2.87 Å, against 3.51 in the perfect film"}}, "end_over_the_start_eV": {"r²SCAN": -0.21, "HSE06": -0.27, "DD-PBE0": -0.24, "HISS": -0.02, "HSE06, relaxed": -0.29}, "barrier_eV": {"r²SCAN": 1.36, "HSE06": 1.37, "DD-PBE0": 1.41, "HISS": 1.62, "HSE06, relaxed": 1.38}, "barrier's_range_across_methods": {"eV": 0.26, "percent_of_their_mean": 18}, "zero-point_change_eV": -0.06, "rates": {"100 °C": {"prefactor_THz": 190.0, "log10_of_the_rate_per_second": {"r²SCAN": -4.1, "HSE06": -4.3, "DD-PBE0": -4.7, "HISS": -7.6, "HSE06, relaxed": -4.4}, "range_in_decades": 3.5, "H's_rate_over_D's": 2.9}, "250 °C": {"prefactor_THz": 77.0, "log10_of_the_rate_per_second": {"r²SCAN": 0.8, "HSE06": 0.7, "DD-PBE0": 0.3, "HISS": -1.7, "HSE06, relaxed": 0.6}, "range_in_decades": 2.5, "H's_rate_over_D's": 1.9}, "400 °C": {"prefactor_THz": 55.0, "log10_of_the_rate_per_second": {"r²SCAN": 3.6, "HSE06": 3.5, "DD-PBE0": 3.2, "HISS": 1.6, "HSE06, relaxed": 3.4}, "range_in_decades": 2.0, "H's_rate_over_D's": 1.7}}}, {"hop": "from H on metal to a hydroxyl", "saddles_on_the_way": 2, "H_moves_Å": [2.1], "film's_change": {"furthest_move": "In by 1.50 Å", "move_over_0.5_Å": "2 In and 1 O", "bonds_broken": "6 In–O and 1 Zn–O", "bonds_made": "2 In–O"}, "saddle": {"its_unstable_mode_moves_most": "H", "hydrogen": [{"nearest_O_Å": 1.412, "next_O_Å": 2.89, "between_those_O_Å": 2.59, "nearest_O's_metals": "In at 2.07 Å (5 O), In at 2.15 Å (5 O), In at 2.20 Å (5 O)", "its_metals": "In at 1.99 Å (3 O), In at 2.09 Å (5 O)", "Bader_charge_e": -0.04}], "atoms_within_3.5_Å_of_the_moving_H_xyz": "H 0.00 0.00 0.00; O 0.54 1.20 -0.52; In -0.59 -1.40 1.28; In 2.04 -0.38 -0.21; In -1.24 2.17 -0.10; O 1.60 -0.25 -2.39; O -2.52 0.91 -1.21; O 2.38 0.68 1.61; O -0.94 -0.03 2.98; O -2.08 -2.35 0.13; Zn -2.73 -1.01 -1.24; O -0.40 2.63 1.84; In 0.86 1.84 -2.54; In 0.84 1.28 2.89; O -1.32 -1.71 -2.46; Ga 0.09 -0.94 -3.28; O 0.89 -2.21 2.54", "imaginary_wavenumber_cm⁻¹": 1137}, "end": {"hydrogen_is": "a hydroxyl", "hydrogen": [{"nearest_O_Å": 0.974, "next_O_Å": 2.39, "between_those_O_Å": 2.52, "nearest_O's_metals": "In at 2.10 Å (5 O), In at 2.26 Å (5 O), In at 2.31 Å (5 O)", "Bader_charge_e": 0.56}], "trapped_electrons": {"of_the_highest_filled_level": "In with 3 O has 22% (and gains 0.76 e), In with 5 O has 10% (and gains 0.29 e)", "closest_of_those_metals": "In–In at 2.91 Å, against 3.51 in the perfect film"}}, "end_over_the_start_eV": {"r²SCAN": 0.59, "HSE06": 0.43, "DD-PBE0": 0.46, "HISS": 0.62, "HSE06, relaxed": 0.44}, "barrier_eV": {"r²SCAN": 1.38, "HSE06": 1.34, "DD-PBE0": 1.38, "HISS": 1.58, "HSE06, relaxed": 1.35}, "barrier's_range_across_methods": {"eV": 0.23, "percent_of_their_mean": 17}, "zero-point_change_eV": -0.05, "rates": {"100 °C": {"prefactor_THz": 37.0, "log10_of_the_rate_per_second": {"r²SCAN": -5.1, "HSE06": -4.6, "DD-PBE0": -5.0, "HISS": -7.7, "HSE06, relaxed": -4.7}, "range_in_decades": 3.1, "H's_rate_over_D's": 2.8}, "250 °C": {"prefactor_THz": 16.0, "log10_of_the_rate_per_second": {"r²SCAN": -0.1, "HSE06": 0.3, "DD-PBE0": 0.0, "HISS": -2.0, "HSE06, relaxed": 0.2}, "range_in_decades": 2.2, "H's_rate_over_D's": 1.9}, "400 °C": {"prefactor_THz": 12.0, "log10_of_the_rate_per_second": {"r²SCAN": 2.7, "HSE06": 3.0, "DD-PBE0": 2.8, "HISS": 1.3, "HSE06, relaxed": 2.9}, "range_in_decades": 1.7, "H's_rate_over_D's": 1.7}}}, {"hop": "from H on metal to a hydroxyl", "saddles_on_the_way": 1, "H_moves_Å": [2.59], "film's_change": {"furthest_move": "In by 0.61 Å", "move_over_0.5_Å": "1 In", "bonds_broken": "1 In–O"}, "saddle": {"its_unstable_mode_moves_most": "H", "hydrogen": [{"nearest_O_Å": 1.412, "next_O_Å": 2.62, "between_those_O_Å": 3.19, "nearest_O's_metals": "Ga at 1.88 Å (4 O), In at 2.16 Å (5 O), In at 2.27 Å (5 O)", "its_metals": "In at 1.93 Å (5 O), In at 2.41 Å (5 O)", "Bader_charge_e": -0.03}], "atoms_within_3.5_Å_of_the_moving_H_xyz": "H 0.00 0.00 0.00; O 1.39 -0.01 0.28; In 0.25 1.90 -0.20; In -1.88 -0.62 1.37; O -0.62 -2.46 0.65; O -0.37 0.04 2.60; Zn -2.23 -0.80 -1.53; O -0.63 -1.68 -2.22; In 1.67 -0.20 2.40; Ga 2.76 -0.52 -0.90; Zn 0.59 -2.75 -0.99; O 0.11 2.09 -2.45; O -3.34 -0.04 -0.04; O 0.93 2.82 1.64", "imaginary_wavenumber_cm⁻¹": 1475}, "end": {"hydrogen_is": "a hydroxyl", "hydrogen": [{"nearest_O_Å": 0.979, "next_O_Å": 2.06, "between_those_O_Å": 3.02, "nearest_O's_metals": "Ga at 1.93 Å (4 O), In at 2.28 Å (5 O), In at 2.34 Å (4 O)", "Bader_charge_e": 0.58}], "trapped_electrons": {"of_the_highest_filled_level": "In with 4 O has 28% (and gains 0.81 e), In with 5 O has 8% (and gains 0.23 e)", "closest_of_those_metals": "In–In at 3.16 Å, against 3.51 in the perfect film"}}, "end_over_the_start_eV": {"r²SCAN": 0.22, "HSE06": 0.24, "DD-PBE0": 0.28, "HISS": 0.54, "HSE06, relaxed": 0.22}, "barrier_eV": {"r²SCAN": 1.51, "HSE06": 1.56, "DD-PBE0": 1.6, "HISS": 1.84, "HSE06, relaxed": 1.56}, "barrier's_range_across_methods": {"eV": 0.33, "percent_of_their_mean": 20}, "zero-point_change_eV": -0.06, "rates": {"100 °C": {"prefactor_THz": 1200.0, "log10_of_the_rate_per_second": {"r²SCAN": -5.3, "HSE06": -6.0, "DD-PBE0": -6.6, "HISS": -9.8, "HSE06, relaxed": -6.0}, "range_in_decades": 4.4, "H's_rate_over_D's": 6.7}, "250 °C": {"prefactor_THz": 220.0, "log10_of_the_rate_per_second": {"r²SCAN": -0.2, "HSE06": -0.7, "DD-PBE0": -1.1, "HISS": -3.4, "HSE06, relaxed": -0.7}, "range_in_decades": 3.2, "H's_rate_over_D's": 2.3}, "400 °C": {"prefactor_THz": 130.0, "log10_of_the_rate_per_second": {"r²SCAN": 2.8, "HSE06": 2.4, "DD-PBE0": 2.1, "HISS": 0.4, "HSE06, relaxed": 2.4}, "range_in_decades": 2.5, "H's_rate_over_D's": 1.9}}}]}], "note_on_the_runs": "A run of rough relaxations has up to four, with the time of all and the steps of the longest.", "run_times": ["rough r²SCAN relaxations of a search, in our DFT code, 9 runs (168 atoms): 315 to 597 s each on 8 vCPUs (AMD EPYC).", "rough r²SCAN bands, with their saddles and descents, in our DFT code, 22 runs (168 atoms): 108 to 2,149 s each on 8 vCPUs (AMD EPYC).", "r²SCAN saddle search and single point, in our DFT code, 4 runs (168 atoms): 256 to 349 s each on 8 vCPUs (AMD EPYC).", "single points in HSE06, DD-PBE0, HISS, with the search for lower states, in our DFT code, 6 runs (168 atoms): 39 to 120 s each on one H200.", "HSE06 saddle search and single point, in our DFT code, 3 runs (168 atoms): 27 to 31 s each on one H200.", "r²SCAN relaxation and single point, in our DFT code, 3 runs (168 atoms): 200 to 269 s each on 8 vCPUs (AMD EPYC).", "HSE06 relaxation and single point, in our DFT code, 3 runs (168 atoms): 24 to 29 s each on one H200.", "the whole cell's rough r²SCAN force constants, by finite differences, in our DFT code, 4 runs (168 atoms): 162 to 190 s each on one H200."]}